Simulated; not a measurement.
{"material": "Fdd2 Ba₃P₄(010) on P-3m1 MgCl₂(0001)", "family": "junctions of semiconductors and insulators", "design": {"substrate": "MgCl2", "film": "Ba3P4", "fit": 1}, "method": "One abrupt interface between two stoichiometric slabs in vacuum, at 0 K, with the film strained to the substrate. Indices are on the axes of each space group's standard setting. Each crystal was relaxed beforehand in r²SCAN+rVV10 in VASP. The learned potential PET-MAD ranked its faces and endings, and with D3 chose the arrangement, and but for magnetic metals and some other magnets set the film's thinning and inner displacements and each slab's far face, which DFT holds as they are. r²SCAN+rVV10 in our DFT code (PAW, 480 eV, dipole correction) relaxed up to 6 Å on each side of the interface, and the same atoms of each slab alone, for up to three pairs of endings. The values are those of the pair with the highest work of separation less the cost of its two cuts, which is the potential's less what the bare slabs gain in DFT. Band edges are those of the unstrained bulk crystals in HSE06, plus any spin–orbit shift from r²SCAN in VASP, lined up by the atoms' potentials in each slab's middle, and followed to the interface along any field there.", "check_against_measurements": {"summary": "The valence offsets were compared with published measurements on 103 pairs, whatever face was measured, and the conduction offsets on 40, many of them derived from measured gaps. They were 0.91 and 0.93 eV off (root mean square). Half of the valence offsets were within 0.38 eV, but 19 missed by over 1 eV, and the worst by 3.9 eV. Sorted afterwards, those with a face that is said to be made neutral by a partly filled plane, or with a warning of a field, did no better than predicting no change, and those with a gap of over 6 eV were about 1.2 eV off. The work and the dipole are unchecked. About a fifth of the library was added after this comparison: most of its magnets, ordered alloys and semimetals, every crystal of over 24 atoms, and those with Pr, Nd or a noble gas.", "properties": {"valence offset": {"bar": "missed, with a mean error in a change of 0.92 eV, against a bar of 0.35 and 1.76 for predicting no change", "least_change_taken_as_resolved": "0.95 eV"}, "conduction offset": {"bar": "missed, with a mean error in a change of 0.70 eV, against a bar of 0.35 and 1.42 for predicting no change", "least_change_taken_as_resolved": "0.95 eV"}}}, "known_limit": "Our DFT code often warns that a k-mesh, which is shifted off Γ, lacks the crystal's symmetry. For 107 bulk crystals with that warning, the HSE06 gaps were within 0.1 eV of VASP's. Its effect on the slabs is untested.", "warnings": ["Nothing tests how far the two crystals would react in time, or whether this interface could be grown. Other faces, endings or oxygen contents can give very different values."], "substrate": {"formula": "MgCl2", "space_group": "P-3m1", "lattice_lengths_A": [3.615, 3.615, 5.845], "face": "(0001)", "cells_in_the_ending": 1, "outer_planes_before_relaxing": "Cl, Mg at 1.4 Å, Cl at 2.7 Å", "on_the_relaxed_bare_face": "each element's outermost atom lies at a depth of 0.0 Å for Cl and 1.4 Å for Mg", "hse06_gap_eV": 7.0, "r2scan_rvv10_gap_without_spin_orbit_coupling_eV": 6.38, "spin_orbit_coupling_included": false, "bare_ionisation_energy_eV": 8.91, "bare_electron_affinity_eV": 1.91}, "film": {"formula": "Ba3P4", "space_group": "Fdd2", "lattice_lengths_A": [14.824, 18.217, 6.184], "face": "(010)", "cells_in_the_ending": 1, "outer_planes_before_relaxing": "BaP, BaP₂ at 1.5 Å, BaP at 2.9 Å", "on_the_relaxed_bare_face": "each element's outermost atom lies at a depth of 0.0 Å for Ba and 0.1 Å for P", "note": "The lattice lengths are the unstrained crystal's, and the bare levels the strained film's.", "hse06_gap_eV": 1.07, "r2scan_rvv10_gap_without_spin_orbit_coupling_eV": 0.64, "spin_orbit_coupling_included": true, "bare_ionisation_energy_eV": 3.34, "bare_electron_affinity_eV": 2.27}, "fit": "2 cells of Ba₃P₄(010) on 8 of MgCl₂(0001), with [001] along [1-100], in 90.5 Å² and 166 atoms; the film is strained by +1.2% and −2.5% in the plane and +0.6% along its normal", "values": {"valence_offset_eV": 5.78, "conduction_offset_eV": -0.15, "work_of_separation_J_per_m2": 0.2, "shortest_distance_across_A": 3.4, "interface_dipole_eV": 0.22, "alignment": "between types I and II, as the two conduction edges are nearly level"}, "standard_errors": {}, "definitions": {"valence_offset_eV": "The film's valence edge less the substrate's.", "conduction_offset_eV": "The film's conduction edge less the substrate's.", "work_of_separation_J_per_m2": "The energy to part the interface into two relaxed slabs, with the film still strained.", "shortest_distance_across_A": "The shortest distance between an atom of the substrate and one of the film.", "interface_dipole_eV": "How far joining raises the film's levels against the substrate's, from where a common vacuum level puts them."}, "search": ["the learned potential PET-MAD, with D3's dispersion, relaxed 32 placings, and has a work of separation of 0.45 J/m² for this one", "MgCl₂ ends, before relaxing and in one cell of its face, in Cl, Mg at 1.4 Å, Cl at 2.7 Å", "Ba₃P₄ ends, before relaxing and in one cell of its face, in BaP, BaP₂ at 1.5 Å, BaP at 2.9 Å"], "other_endings": [], "bonding": "shortest distance across 3.40 Å (Ba–Cl, the film's atom first); contacts within 1.17 times their covalent radii and 0.7 Å of both atoms' shortest: Ba–Cl 4.4 per nm² at 3.40–3.63 Å", "structure": {"cell_A": [[0.0, 6.261, 0.0], [-14.459, 0.0, 0.0], [0.0, 0.0, 57.6]], "symbols": "Cl Mg Cl Cl Mg Cl Cl Mg Cl Cl Mg Cl Cl Mg Cl Cl Mg Cl Cl Mg Cl Cl Mg Cl Cl Mg Cl Cl Mg Cl Cl Mg Cl Cl Mg Cl Cl Mg Cl Cl Mg Cl Cl Mg Cl Cl Mg Cl Cl Mg Cl Cl Mg Cl Cl Mg Cl Cl Mg Cl Cl Mg Cl Cl Mg Cl Cl Mg Cl Cl Mg Cl Cl Mg Cl Cl Mg Cl Cl Mg Cl Cl Mg Cl Cl Mg Cl Cl Mg Cl Cl Mg Cl Cl Mg Cl Ba P P Ba P P Ba Ba P P Ba P P Ba Ba P P Ba P P Ba Ba P P Ba P P Ba Ba P P Ba P P Ba Ba P P Ba P P Ba Ba P P Ba P P Ba Ba P P Ba P P Ba Ba P P Ba P P Ba Ba P P Ba P P Ba", "substrate_atoms": 96, "positions_from_the_learned_potential_A": [[-9.04, 1.04, 6.57], [-10.85, 6.26, 7.95], [-10.85, 2.08, 9.31], [-9.04, 1.04, 12.4], [-10.84, -0.0, 13.77], [-10.84, 2.09, 15.14], [-9.04, 1.04, 18.25], [-10.84, -0.0, 19.61], [-10.84, 2.09, 20.98], [-9.05, 1.02, 24.07], [-10.84, 6.21, 25.38], [-10.84, 2.07, 26.79], [-10.85, 4.17, 6.57], [-12.66, 3.13, 7.95], [-12.66, 5.21, 9.31], [-10.84, 4.17, 12.4], [-12.65, 3.13, 13.77], [-12.65, 5.22, 15.14], [-10.84, 4.17, 18.25], [-12.65, 3.13, 19.61], [-12.65, 5.22, 20.98], [-10.82, 4.14, 24.04], [-12.67, 3.1, 25.31], [-12.65, 5.14, 26.76], [-5.43, 1.04, 6.57], [-7.24, 6.26, 7.95], [-7.23, 2.08, 9.31], [-5.42, 1.04, 12.4], [-7.23, 6.26, 13.77], [-7.23, 2.09, 15.14], [-5.42, 1.04, 18.25], [-7.23, 6.26, 19.61], [-7.23, 2.09, 20.98], [-5.44, 1.07, 24.0], [-7.22, 0.03, 25.37], [-7.21, 2.08, 26.8], [-7.23, 4.17, 6.57], [-9.04, 3.13, 7.95], [-9.04, 5.21, 9.31], [-7.23, 4.17, 12.4], [-9.04, 3.13, 13.77], [-9.04, 5.22, 15.14], [-7.23, 4.17, 18.25], [-9.04, 3.13, 19.61], [-9.04, 5.22, 20.98], [-7.24, 4.19, 24.06], [-9.01, 3.12, 25.39], [-9.05, 5.19, 26.85], [-1.81, 1.04, 6.57], [-3.62, 6.26, 7.95], [-3.62, 2.08, 9.31], [-1.81, 1.04, 12.4], [-3.61, 6.26, 13.77], [-3.61, 2.09, 15.14], [-1.81, 1.04, 18.25], [-3.61, 6.26, 19.61], [-3.61, 2.09, 20.98], [-1.78, 1.04, 23.99], [-3.6, 6.25, 25.22], [-3.59, 2.06, 26.73], [-3.62, 4.17, 6.57], [-5.43, 3.13, 7.95], [-5.43, 5.21, 9.31], [-3.61, 4.17, 12.4], [-5.42, 3.13, 13.77], [-5.42, 5.22, 15.14], [-3.61, 4.17, 18.25], [-5.42, 3.13, 19.61], [-5.42, 5.22, 20.98], [-3.62, 4.13, 24.0], [-5.44, 3.13, 25.37], [-5.37, 5.27, 26.72], [-12.66, 1.04, 6.57], [-0.01, 6.26, 7.95], [-0.0, 2.08, 9.31], [-12.65, 1.04, 12.4], [0.0, 0.0, 13.77], [-0.0, 2.09, 15.14], [-12.65, 1.04, 18.25], [0.0, 0.0, 19.61], [-0.0, 2.09, 20.98], [-12.64, 0.99, 24.05], [-0.02, 6.26, 25.38], [-0.01, 2.09, 26.77], [-0.0, 4.17, 6.57], [-1.81, 3.13, 7.95], [-1.81, 5.21, 9.31], [-0.0, 4.17, 12.4], [-1.81, 3.13, 13.77], [-1.81, 5.22, 15.14], [-0.0, 4.17, 18.25], [-1.81, 3.13, 19.61], [-1.81, 5.22, 20.98], [-14.46, 4.19, 24.01], [-1.78, 3.13, 25.33], [-1.84, 5.23, 26.76], [-3.8, 3.73, 51.03], [-2.67, 0.61, 50.94], [-1.5, 5.54, 49.6], [-7.72, 5.45, 49.34], [-6.46, 2.39, 49.64], [-5.3, 3.76, 48.25], [-4.1, 0.68, 48.04], [-0.41, 5.44, 46.5], [-1.72, 2.2, 46.36], [-2.83, 0.82, 45.02], [-3.94, 3.93, 44.96], [-5.1, 0.85, 44.91], [-6.21, 2.23, 43.57], [-7.5, 5.44, 43.46], [-3.88, 0.74, 41.88], [-2.6, 3.8, 41.78], [-1.5, 2.41, 40.44], [-7.56, 2.36, 40.38], [-6.46, 5.52, 40.32], [-5.33, 0.64, 38.99], [-4.05, 3.85, 38.88], [-0.44, 2.29, 37.3], [-1.71, 5.33, 37.2], [-2.83, 3.96, 35.86], [-3.94, 0.8, 35.8], [-5.1, 3.98, 35.75], [-6.2, 5.35, 34.41], [-7.51, 2.3, 34.27], [-3.81, 3.8, 32.72], [-2.63, 0.64, 32.5], [-1.46, 5.54, 31.15], [-7.43, 5.43, 31.39], [-6.42, 2.36, 31.2], [-5.27, 3.68, 29.92], [-4.11, 0.54, 29.57], [-11.03, 0.6, 51.03], [-9.9, 3.74, 50.94], [-8.73, 2.41, 49.6], [-0.49, 2.32, 49.34], [-13.69, 5.52, 49.64], [-12.53, 0.63, 48.25], [-11.33, 3.81, 48.04], [-7.64, 2.31, 46.5], [-8.95, 5.33, 46.36], [-10.06, 3.96, 45.02], [-11.17, 0.8, 44.96], [-12.33, 3.98, 44.91], [-13.44, 5.36, 43.57], [-0.27, 2.31, 43.46], [-11.11, 3.87, 41.88], [-9.83, 0.67, 41.78], [-8.73, 5.54, 40.44], [-0.33, 5.49, 40.38], [-13.69, 2.39, 40.32], [-12.56, 3.77, 38.99], [-11.28, 0.72, 38.88], [-7.67, 5.42, 37.3], [-8.94, 2.2, 37.2], [-10.06, 0.82, 35.86], [-11.17, 3.93, 35.8], [-12.33, 0.85, 35.75], [-13.44, 2.22, 34.4], [-0.28, 5.44, 34.25], [-11.04, 0.69, 32.73], [-9.86, 3.77, 32.52], [-8.7, 2.38, 31.16], [-0.23, 2.34, 31.3], [-13.64, 5.55, 31.13], [-12.47, 0.66, 29.92], [-11.27, 3.78, 29.58]], "relaxed_positions_A": [[-9.04, 1.04, 6.57], [-10.85, 6.26, 7.95], [-10.85, 2.08, 9.31], [-9.04, 1.04, 12.4], [-10.84, 0.0, 13.77], [-10.84, 2.09, 15.14], [-9.04, 1.04, 18.25], [-10.84, 0.0, 19.61], [-10.84, 2.09, 20.98], [-9.05, 1.02, 24.06], [-10.84, 6.23, 25.44], [-10.84, 2.09, 26.78], [-10.85, 4.17, 6.57], [-12.66, 3.13, 7.95], [-12.66, 5.21, 9.31], [-10.84, 4.17, 12.4], [-12.65, 3.13, 13.77], [-12.65, 5.22, 15.14], [-10.84, 4.17, 18.25], [-12.65, 3.13, 19.61], [-12.65, 5.22, 20.98], [-10.81, 4.16, 24.04], [-12.66, 3.11, 25.35], [-12.66, 5.15, 26.76], [-5.43, 1.04, 6.57], [-7.24, 6.26, 7.95], [-7.23, 2.08, 9.31], [-5.42, 1.04, 12.4], [-7.23, 6.26, 13.77], [-7.23, 2.09, 15.14], [-5.42, 1.04, 18.25], [-7.23, 6.26, 19.61], [-7.23, 2.09, 20.98], [-5.44, 1.09, 24.0], [-7.22, 0.03, 25.41], [-7.23, 2.08, 26.81], [-7.23, 4.17, 6.57], [-9.04, 3.13, 7.95], [-9.04, 5.21, 9.31], [-7.23, 4.17, 12.4], [-9.04, 3.13, 13.77], [-9.04, 5.22, 15.14], [-7.23, 4.17, 18.25], [-9.04, 3.13, 19.61], [-9.04, 5.22, 20.98], [-7.23, 4.18, 24.07], [-9.02, 3.12, 25.43], [-9.04, 5.2, 26.84], [-1.81, 1.04, 6.57], [-3.62, 6.26, 7.95], [-3.62, 2.08, 9.31], [-1.81, 1.04, 12.4], [-3.61, 6.26, 13.77], [-3.61, 2.09, 15.14], [-1.81, 1.04, 18.25], [-3.61, 6.26, 19.61], [-3.61, 2.09, 20.98], [-1.78, 1.04, 23.98], [-3.6, 6.26, 25.28], [-3.57, 2.06, 26.73], [-3.62, 4.17, 6.57], [-5.43, 3.13, 7.95], [-5.43, 5.21, 9.31], [-3.61, 4.17, 12.4], [-5.42, 3.13, 13.77], [-5.42, 5.22, 15.14], [-3.61, 4.17, 18.25], [-5.42, 3.13, 19.61], [-5.42, 5.22, 20.98], [-3.63, 4.14, 24.01], [-5.43, 3.14, 25.46], [-5.38, 5.29, 26.72], [-12.66, 1.04, 6.57], [-0.01, 6.26, 7.95], [-0.0, 2.08, 9.31], [-12.65, 1.04, 12.4], [0.0, 0.0, 13.77], [0.0, 2.09, 15.14], [-12.65, 1.04, 18.25], [0.0, 0.0, 19.61], [0.0, 2.09, 20.98], [-12.64, 1.01, 24.05], [-0.01, 6.26, 25.43], [-0.01, 2.1, 26.75], [-0.0, 4.17, 6.57], [-1.81, 3.13, 7.95], [-1.81, 5.21, 9.31], [0.0, 4.17, 12.4], [-1.81, 3.13, 13.77], [-1.81, 5.22, 15.14], [0.0, 4.17, 18.25], [-1.81, 3.13, 19.61], [-1.81, 5.22, 20.98], [-14.46, 4.19, 24.0], [-1.78, 3.13, 25.36], [-1.84, 5.22, 26.75], [-3.79, 3.72, 51.06], [-2.66, 0.61, 50.97], [-1.49, 5.54, 49.63], [-7.71, 5.44, 49.37], [-6.45, 2.39, 49.67], [-5.29, 3.76, 48.28], [-4.09, 0.67, 48.07], [-0.4, 5.43, 46.52], [-1.71, 2.2, 46.39], [-2.83, 0.82, 45.05], [-3.93, 3.92, 44.99], [-5.1, 0.85, 44.94], [-6.2, 2.23, 43.6], [-7.49, 5.43, 43.49], [-3.87, 0.74, 41.91], [-2.6, 3.79, 41.8], [-1.49, 2.41, 40.47], [-7.55, 2.35, 40.41], [-6.45, 5.51, 40.35], [-5.32, 0.63, 39.02], [-4.05, 3.85, 38.91], [-0.43, 2.28, 37.33], [-1.7, 5.33, 37.23], [-2.83, 3.95, 35.89], [-3.93, 0.79, 35.83], [-5.1, 3.98, 35.78], [-6.2, 5.36, 34.44], [-7.51, 2.3, 34.31], [-3.83, 3.81, 32.75], [-2.62, 0.61, 32.54], [-1.45, 5.52, 31.15], [-7.45, 5.42, 31.42], [-6.41, 2.36, 31.24], [-5.27, 3.7, 29.9], [-4.11, 0.57, 29.75], [-11.02, 0.59, 51.06], [-9.89, 3.74, 50.97], [-8.72, 2.41, 49.63], [-0.49, 2.31, 49.37], [-13.68, 5.52, 49.67], [-12.52, 0.63, 48.28], [-11.32, 3.8, 48.07], [-7.63, 2.3, 46.52], [-8.94, 5.33, 46.39], [-10.06, 3.95, 45.05], [-11.16, 0.79, 44.99], [-12.33, 3.98, 44.94], [-13.43, 5.36, 43.6], [-0.26, 2.3, 43.49], [-11.1, 3.87, 41.91], [-9.82, 0.66, 41.8], [-8.72, 5.54, 40.47], [-0.32, 5.48, 40.41], [-13.68, 2.38, 40.35], [-12.55, 3.77, 39.02], [-11.28, 0.72, 38.91], [-7.66, 5.41, 37.33], [-8.93, 2.2, 37.23], [-10.06, 0.82, 35.89], [-11.16, 3.92, 35.83], [-12.33, 0.85, 35.78], [-13.43, 2.24, 34.44], [-0.28, 5.45, 34.29], [-11.06, 0.68, 32.76], [-9.84, 3.72, 32.55], [-8.68, 2.35, 31.16], [-0.22, 2.33, 31.42], [-13.64, 5.55, 31.17], [-12.47, 0.69, 29.92], [-11.31, 3.75, 29.75]], "largest_force_eV_per_A": 0.042}, "run_times": ["structure search with the learned potential PET-MAD and D3 (166 atoms): 238 s on 16 vCPUs (AMD EPYC).", "r²SCAN+rVV10 potentials and edges of a bulk crystal in our DFT code, 2 runs (3 to 14 atoms): 4 to 18 s each on 16 vCPUs (AMD EPYC, Intel Xeon).", "HSE06 band edges of a bulk crystal in our DFT code, 2 runs (3 to 14 atoms): 5 to 19 s each on 16 vCPUs (AMD EPYC).", "r²SCAN+rVV10 relaxation of a slab in our DFT code, 3 runs (70 to 166 atoms): 122 to 610 s each on 16 vCPUs (Intel Xeon).", "r²SCAN+rVV10 single point of a slab in our DFT code, 3 runs (70 to 166 atoms): 43 to 179 s each on 16 vCPUs (AMD EPYC, Intel Xeon)."]}